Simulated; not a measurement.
{"material": "R-3 Y₆WO₁₂(10-11) on I-42d SiO₂(101)", "family": "junctions of semiconductors and insulators", "design": {"substrate": "SiO2 I-42d", "film": "Y6WO12", "fit": 1}, "method": "One abrupt interface between two stoichiometric slabs in vacuum, at 0 K, with the film strained to the substrate. Indices are on the axes of each space group's standard setting. Each crystal was relaxed beforehand in r²SCAN+rVV10 in VASP. The learned potential PET-MAD ranked its faces and endings, and with D3 chose the arrangement, and but for magnetic metals and some other magnets set the film's thinning and inner displacements and each slab's far face, which DFT holds as they are. r²SCAN+rVV10 in our DFT code (PAW, 480 eV, dipole correction) relaxed up to 6 Å on each side of the interface, and the same atoms of each slab alone, for up to three pairs of endings. The values are those of the pair with the highest work of separation less the cost of its two cuts, which is the potential's less what the bare slabs gain in DFT. That pair's bare substrate is then looked up in a table, made once beforehand, of the slabs that this library's calculations relaxed for the same cut of that face. The lowest in the same cell and on the same k-mesh is taken, unless one on another mesh, or in a smaller cell that tiles this one, is clearly lower. Any with more paired anions is passed over. The table's slab is run as it stands, in this cell and on this k-mesh, and here it's 1.31 J/m² lower than the search's own. So the work of separation, the substrate's bare levels and the dipole are that slab's. The bare film is the search's own, and may not be its lowest. The field that carries the joined cell's band edges to the interface is still fitted with the search's own slab. Band edges are those of the unstrained bulk crystals in HSE06, plus any spin–orbit shift, lined up by the atoms' potentials in each slab's middle, and followed to the interface along any field there. The spin–orbit shifts of Y₆WO₁₂ are from r²SCAN in VASP.", "check_against_measurements": {"summary": "The valence offsets were compared with published measurements on 103 pairs, whatever face was measured, and the conduction offsets on 40, many of them derived from measured gaps. They were 0.91 and 0.93 eV off (root mean square). Half of the valence offsets were within 0.38 eV, but 19 missed by over 1 eV, and the worst by 3.9 eV. Sorted afterwards, those with a face that is said to be made neutral by a partly filled plane, or with a warning of a field, did no better than predicting no change, and those with a gap of over 6 eV were about 1.2 eV off. The work and the dipole are unchecked. About a fifth of the library was added after this comparison: most of its magnets, ordered alloys and semimetals, every crystal of over 24 atoms, and those with Pr, Nd or a noble gas.", "properties": {"valence offset": {"bar": "missed, with a mean error in a change of 0.92 eV, against a bar of 0.35 and 1.76 for predicting no change", "least_change_taken_as_resolved": "0.95 eV"}, "conduction offset": {"bar": "missed, with a mean error in a change of 0.70 eV, against a bar of 0.35 and 1.42 for predicting no change", "least_change_taken_as_resolved": "0.95 eV"}}}, "known_limit": "Our DFT code often warns that a k-mesh, which is shifted off Γ, lacks the crystal's symmetry. For 107 bulk crystals with that warning, the HSE06 gaps were within 0.1 eV of VASP's. Its effect on the slabs is untested.", "warnings": ["Nothing tests how far the two crystals would react in time, or whether this interface could be grown. Other faces, endings or oxygen contents can give very different values."], "caution": "Some of these results are doubtful; see the notes after them.", "substrate": {"formula": "SiO2", "space_group": "I-42d", "lattice_lengths_A": [4.886, 4.886, 7.298], "face": "(101)", "cells_in_the_ending": 2, "outer_planes_before_relaxing": "O, Si₂O₂ at 1.6 Å, O₂ at 2.0 Å, Si₂O₂ at 2.5 Å", "on_the_relaxed_bare_face": "each element's outermost atom lies at a depth of 0.0 Å for O and 1.2 Å for Si", "hse06_gap_eV": 7.83, "r2scan_rvv10_gap_without_spin_orbit_coupling_eV": 6.53, "spin_orbit_coupling_included": false, "bare_ionisation_energy_eV": 9.99, "bare_electron_affinity_eV": 2.17}, "film": {"formula": "Y6WO12", "space_group": "R-3", "lattice_lengths_A": [9.737, 9.737, 9.293], "face": "(10-11)", "cells_in_the_ending": 1, "outer_planes_before_relaxing": "YO, YO₂ at 0.7 Å, YO₂ at 1.8 Å, YO at 2.5 Å", "on_the_relaxed_bare_face": "each element's outermost atom lies at a depth of 0.0 Å for O, 0.1 Å for Y and 4.2 Å for W", "note": "The lattice lengths are the unstrained crystal's, and the bare levels the strained film's.", "hse06_gap_eV": 4.41, "r2scan_rvv10_gap_without_spin_orbit_coupling_eV": 3.46, "spin_orbit_coupling_included": true, "bare_ionisation_energy_eV": 5.45, "bare_electron_affinity_eV": 1.05}, "fit": "2 cells of Y₆WO₁₂(10-11) on 4 of SiO₂(101), with [10-1-2] along [10-1], in 85.8 Å² and 234 atoms; the film is strained by +5.0% and +0.4% in the plane and −1.8% along its normal", "values": {"valence_offset_eV": 2.22, "conduction_offset_eV": -1.2, "work_of_separation_J_per_m2": 1.76, "shortest_distance_across_A": 1.6, "interface_dipole_eV": -2.32, "alignment": "straddling (type I), with the lower conduction edge in Y₆WO₁₂ and the higher valence edge in Y₆WO₁₂"}, "standard_errors": {"valence_offset_eV": 0.14, "conduction_offset_eV": 0.14, "work_of_separation_J_per_m2": 0.03, "interface_dipole_eV": 0.58}, "definitions": {"valence_offset_eV": "The film's valence edge less the substrate's.", "conduction_offset_eV": "The film's conduction edge less the substrate's.", "work_of_separation_J_per_m2": "The energy to part the interface into two relaxed slabs, with the film still strained.", "shortest_distance_across_A": "The shortest distance between an atom of the substrate and one of the film.", "interface_dipole_eV": "How far joining raises the film's levels against the substrate's, from where a common vacuum level puts them.", "standard_errors": "Rough allowances for tied endings or joined cells, a field in a slab, charge in r²SCAN's bands or a semimetal's gap on the k-mesh. They aren't statistical, and leave out the method's own error."}, "search": ["the learned potential PET-MAD, with D3's dispersion, relaxed 120 placings of 6 pairs of endings, and has a work of separation of 3.07 J/m² for this one, against its own bare slabs", "SiO₂(101) is made neutral by a partly filled outer plane, and ends, before relaxing and in 2 cells of its face, in O, Si₂O₂ at 1.6 Å, O₂ at 2.0 Å, Si₂O₂ at 2.5 Å", "Y₆WO₁₂ ends, before relaxing and in one cell of its face, in YO, YO₂ at 0.7 Å, YO₂ at 1.8 Å, YO at 2.5 Å"], "other_endings": ["with Y₆WO₁₂ ending in YO, O₂ at 0.8 Å, WO at 1.2 Å, O at 1.6 Å, the search's own cells rank 0.06 J/m² behind in the same DFT, and that pair was taken no further", "with SiO₂ ending in O, O at 0.4 Å, Si₂O at 0.9 Å, O₂ at 2.5 Å and Y₆WO₁₂ ending in YO₂, YO at 0.8 Å, YO at 1.7 Å, O₂ at 2.4 Å, the search's own cells rank 0.15 J/m² behind in the same DFT, and that pair was taken no further", "another pair of endings ties with the first, in this ranking or in the potential's alone, so its values could have come first"], "bonding": "shortest distance across 1.60 Å (O–Si, the film's atom first); contacts within 1.17 times their covalent radii and 0.7 Å of both atoms' shortest: O–Si 2.3 per nm² at 1.60 Å, Y–O 7.0 per nm² at 2.15–2.86 Å, Y–Si 1.2 per nm² at 3.49 Å", "structure": {"cell_A": [[0.0, 8.782, 0.0], [-9.771, 0.0, 0.0], [0.0, 0.0, 51.84]], "symbols": "O Si Si O O O O O O Si Si O O Si Si O O O O O O Si Si O O Si Si O O O O O O Si Si O O Si Si O O O O O O Si Si O O Si Si O O O O O O Si Si O O Si Si O O O O O O Si Si O O Si Si O O O O O O Si Si O O Si Si O O O O O O Si Si O O Si Si O O O O O O Si Si O O Si Si O O O O O O Si Si O O Y O O W O O Y O O Y Y O O O O Y Y O O Y O O W O O Y O O Y Y O O O O Y Y O O Y O O W O O Y O O Y Y O O O O Y Y O O Y O O W O O Y O O Y Y O O O O Y Y O O Y O O W O O Y O O Y Y O O O O Y Y O O Y O O W O O Y O O Y Y O O O O Y Y O", "substrate_atoms": 120, "positions_from_the_learned_potential_A": [[-1.91, 2.51, 6.63], [-5.15, 6.59, 8.69], [-2.48, 2.22, 8.02], [-1.34, 5.54, 8.23], [-3.72, 1.14, 8.2], [-3.14, 3.58, 8.81], [-0.63, 8.09, 8.72], [-3.71, 6.15, 9.06], [-1.35, 1.76, 9.17], [-2.56, 4.97, 9.2], [-0.05, 0.84, 9.18], [-1.93, 5.14, 10.68], [-4.38, 0.66, 10.69], [-4.89, 0.63, 12.23], [-2.44, 5.02, 12.23], [-1.22, 8.36, 12.3], [-3.66, 3.97, 12.3], [-2.97, 6.46, 12.73], [-0.53, 2.07, 12.73], [-3.66, 0.16, 13.17], [-1.22, 4.56, 13.17], [-2.44, 7.9, 13.24], [-0.0, 3.5, 13.24], [-1.92, 7.82, 14.76], [-4.36, 3.43, 14.76], [-4.89, 3.35, 16.29], [-2.44, 7.74, 16.29], [-1.22, 2.3, 16.36], [-3.66, 6.69, 16.36], [-2.97, 0.39, 16.79], [-0.53, 4.78, 16.79], [-3.66, 2.88, 17.23], [-1.22, 7.27, 17.23], [-2.44, 1.83, 17.3], [-0.0, 6.22, 17.3], [-1.92, 1.75, 18.82], [-4.36, 6.14, 18.82], [-4.89, 6.06, 20.35], [-2.44, 1.67, 20.35], [-1.22, 5.01, 20.42], [-3.66, 0.62, 20.42], [-2.97, 3.11, 20.85], [-0.53, 7.5, 20.85], [-3.67, 5.61, 21.28], [-1.23, 1.2, 21.31], [-2.46, 4.57, 21.35], [-9.76, 0.16, 21.39], [-2.0, 4.62, 22.89], [-4.25, 8.65, 22.81], [-4.82, 8.65, 24.31], [-2.68, 4.41, 24.34], [-1.12, 7.76, 24.53], [-4.17, 3.78, 24.16], [-2.74, 5.82, 25.18], [-0.14, 1.32, 25.32], [-3.6, 8.35, 25.37], [-1.79, 3.29, 25.07], [-2.28, 7.32, 25.58], [-0.24, 2.96, 25.41], [-4.35, 2.61, 26.5], [-6.8, 2.51, 6.63], [-0.27, 6.59, 8.69], [-7.37, 2.22, 8.02], [-6.22, 5.54, 8.23], [-8.61, 1.14, 8.2], [-8.03, 3.58, 8.81], [-5.52, 8.09, 8.72], [-8.59, 6.15, 9.06], [-6.24, 1.76, 9.17], [-7.44, 4.97, 9.2], [-4.94, 0.84, 9.18], [-6.82, 5.14, 10.68], [-9.27, 0.66, 10.69], [0.0, 0.63, 12.23], [-7.33, 5.02, 12.23], [-6.11, 8.36, 12.3], [-8.55, 3.97, 12.3], [-7.86, 6.46, 12.73], [-5.41, 2.07, 12.73], [-8.55, 0.16, 13.17], [-6.11, 4.56, 13.17], [-7.33, 7.9, 13.24], [-4.89, 3.5, 13.24], [-6.8, 7.82, 14.76], [-9.24, 3.43, 14.76], [0.0, 3.35, 16.29], [-7.33, 7.74, 16.29], [-6.11, 2.3, 16.36], [-8.55, 6.69, 16.36], [-7.86, 0.39, 16.79], [-5.41, 4.78, 16.79], [-8.55, 2.88, 17.23], [-6.11, 7.27, 17.23], [-7.33, 1.83, 17.3], [-4.89, 6.22, 17.3], [-6.8, 1.75, 18.82], [-9.24, 6.14, 18.82], [0.0, 6.06, 20.35], [-7.33, 1.67, 20.35], [-6.11, 5.01, 20.42], [-8.55, 0.62, 20.42], [-7.86, 3.11, 20.85], [-5.41, 7.5, 20.85], [-8.55, 5.61, 21.29], [-6.1, 1.2, 21.31], [-7.34, 4.56, 21.34], [-4.88, 0.14, 21.34], [-6.9, 4.48, 22.89], [-9.21, 0.13, 22.93], [-9.6, 8.74, 24.49], [-7.59, 4.28, 24.32], [-5.99, 7.56, 24.51], [-8.99, 3.48, 24.23], [-7.87, 5.69, 25.09], [-5.42, 1.34, 24.53], [-8.42, 8.13, 25.46], [-6.52, 3.55, 25.29], [-7.14, 7.09, 25.55], [-5.09, 2.81, 25.1], [-9.65, 3.67, 26.78], [-0.19, 1.86, 45.21], [-2.07, 1.25, 44.87], [-4.4, 2.42, 45.03], [-4.74, 0.33, 43.52], [-5.54, 1.95, 43.72], [-6.7, 3.63, 43.84], [-7.2, 1.08, 43.62], [-9.04, 2.52, 43.35], [-1.67, 2.13, 43.0], [-4.92, 2.61, 42.11], [-2.84, 3.74, 42.05], [-6.4, 4.67, 41.62], [-4.29, 5.39, 41.57], [-8.36, 3.68, 41.33], [-2.67, 1.95, 40.53], [-6.74, 0.34, 40.37], [-4.61, 0.91, 40.28], [-8.13, 2.05, 39.78], [-6.08, 3.37, 39.7], [-4.75, 7.82, 38.96], [-2.1, 3.07, 38.76], [-3.95, 4.63, 38.33], [-4.49, 1.98, 38.07], [-5.54, 3.62, 37.87], [-6.6, 5.27, 37.67], [-7.13, 2.61, 37.4], [-4.1, 8.57, 36.98], [-6.34, 8.21, 36.78], [-5.01, 3.88, 36.04], [-7.84, 0.81, 35.96], [-1.5, 1.89, 35.48], [-9.18, 2.55, 35.38], [-3.5, 0.92, 35.21], [-2.7, 3.49, 34.4], [-6.79, 1.86, 34.23], [-4.7, 2.53, 34.14], [-8.13, 3.61, 33.65], [-6.08, 4.93, 33.57], [-4.75, 0.6, 32.83], [-7.02, 0.22, 32.6], [-8.83, 1.79, 32.25], [-4.47, 3.56, 31.93], [-5.6, 5.19, 31.74], [-1.69, 2.39, 31.45], [-7.11, 4.13, 31.33], [-4.06, 1.32, 30.86], [-6.3, 0.92, 30.61], [-5.09, 5.54, 29.9], [-7.77, 2.37, 29.78], [-6.5, 7.95, 29.15], [-4.25, 8.44, 29.09], [-3.64, 2.51, 29.1], [-7.62, 0.74, 28.21], [-6.76, 3.7, 28.35], [-4.68, 4.13, 28.14], [-3.29, 0.9, 27.52], [-1.37, 1.6, 27.9], [-5.08, 6.25, 45.21], [-6.96, 5.65, 44.87], [-9.29, 6.81, 45.03], [-9.62, 4.72, 43.52], [-0.65, 6.34, 43.72], [-1.81, 8.02, 43.84], [-2.32, 5.47, 43.62], [-4.16, 6.91, 43.35], [-6.55, 6.52, 43.0], [-0.04, 7.0, 42.11], [-7.72, 8.14, 42.05], [-1.51, 0.28, 41.62], [-9.18, 1.0, 41.57], [-3.47, 8.07, 41.33], [-7.55, 6.34, 40.53], [-1.86, 4.73, 40.37], [-9.5, 5.3, 40.28], [-3.25, 6.44, 39.78], [-1.19, 7.76, 39.7], [-9.63, 3.43, 38.96], [-6.99, 7.46, 38.76], [-8.84, 0.24, 38.33], [-9.38, 6.37, 38.07], [-0.66, 8.02, 37.87], [-1.71, 0.88, 37.67], [-2.25, 7.01, 37.4], [-8.98, 4.18, 36.98], [-1.45, 3.82, 36.78], [-0.12, 8.27, 36.04], [-2.95, 5.2, 35.96], [-6.39, 6.28, 35.48], [-4.29, 6.95, 35.38], [-8.39, 5.31, 35.21], [-7.58, 7.89, 34.4], [-1.91, 6.25, 34.23], [-9.58, 6.92, 34.14], [-3.25, 8.0, 33.65], [-1.19, 0.54, 33.57], [-9.63, 4.99, 32.83], [-2.11, 4.61, 32.6], [-3.94, 6.19, 32.16], [-9.36, 7.9, 32.03], [-0.65, 0.81, 31.74], [-6.67, 6.8, 31.53], [-2.26, 8.56, 31.25], [-9.04, 5.84, 30.88], [-1.47, 5.43, 30.67], [-9.71, 0.86, 30.01], [-3.08, 6.64, 29.91], [-1.49, 3.51, 29.08], [-9.19, 4.09, 29.46], [-8.62, 6.9, 28.92], [-2.78, 5.13, 28.33], [-1.82, 7.72, 27.07], [-9.6, 0.03, 27.93], [-8.22, 5.03, 27.69], [-6.61, 6.79, 27.03]], "relaxed_positions_A": [[-1.91, 2.51, 6.63], [-5.15, 6.59, 8.69], [-2.48, 2.22, 8.02], [-1.34, 5.54, 8.23], [-3.72, 1.14, 8.2], [-3.14, 3.58, 8.81], [-0.63, 8.09, 8.72], [-3.71, 6.15, 9.06], [-1.35, 1.76, 9.17], [-2.56, 4.97, 9.2], [-0.05, 0.84, 9.18], [-1.93, 5.14, 10.68], [-4.38, 0.66, 10.69], [-4.89, 0.63, 12.23], [-2.44, 5.02, 12.23], [-1.22, 8.36, 12.3], [-3.66, 3.97, 12.3], [-2.97, 6.46, 12.73], [-0.53, 2.07, 12.73], [-3.66, 0.16, 13.17], [-1.22, 4.56, 13.17], [-2.44, 7.9, 13.24], [0.0, 3.5, 13.24], [-1.92, 7.82, 14.76], [-4.36, 3.43, 14.76], [-4.89, 3.35, 16.29], [-2.44, 7.74, 16.29], [-1.22, 2.3, 16.36], [-3.66, 6.69, 16.36], [-2.97, 0.39, 16.79], [-0.53, 4.78, 16.79], [-3.66, 2.88, 17.23], [-1.22, 7.27, 17.23], [-2.44, 1.83, 17.3], [0.0, 6.22, 17.3], [-1.92, 1.75, 18.82], [-4.36, 6.14, 18.82], [-4.89, 6.06, 20.35], [-2.44, 1.67, 20.35], [-1.22, 5.01, 20.42], [-3.66, 0.62, 20.42], [-2.97, 3.11, 20.85], [-0.53, 7.5, 20.85], [-3.67, 5.61, 21.27], [-1.22, 1.2, 21.3], [-2.45, 4.56, 21.36], [-9.76, 0.15, 21.39], [-1.99, 4.63, 22.89], [-4.25, 8.66, 22.82], [-4.83, 8.66, 24.31], [-2.67, 4.41, 24.35], [-1.14, 7.75, 24.5], [-4.15, 3.76, 24.17], [-2.76, 5.82, 25.18], [-0.16, 1.31, 25.29], [-3.62, 8.35, 25.37], [-1.75, 3.32, 25.07], [-2.29, 7.33, 25.58], [-0.21, 2.95, 25.38], [-4.34, 2.62, 26.52], [-6.8, 2.51, 6.63], [-0.27, 6.59, 8.69], [-7.37, 2.22, 8.02], [-6.22, 5.54, 8.23], [-8.61, 1.14, 8.2], [-8.03, 3.58, 8.81], [-5.52, 8.09, 8.72], [-8.59, 6.15, 9.06], [-6.24, 1.76, 9.17], [-7.44, 4.97, 9.2], [-4.94, 0.84, 9.18], [-6.82, 5.14, 10.68], [-9.27, 0.66, 10.69], [0.0, 0.63, 12.23], [-7.33, 5.02, 12.23], [-6.11, 8.36, 12.3], [-8.55, 3.97, 12.3], [-7.86, 6.46, 12.73], [-5.41, 2.07, 12.73], [-8.55, 0.16, 13.17], [-6.11, 4.56, 13.17], [-7.33, 7.9, 13.24], [-4.89, 3.5, 13.24], [-6.8, 7.82, 14.76], [-9.24, 3.43, 14.76], [0.0, 3.35, 16.29], [-7.33, 7.74, 16.29], [-6.11, 2.3, 16.36], [-8.55, 6.69, 16.36], [-7.86, 0.39, 16.79], [-5.41, 4.78, 16.79], [-8.55, 2.88, 17.23], [-6.11, 7.27, 17.23], [-7.33, 1.83, 17.3], [-4.89, 6.22, 17.3], [-6.8, 1.75, 18.82], [-9.24, 6.14, 18.82], [0.0, 6.06, 20.35], [-7.33, 1.67, 20.35], [-6.11, 5.01, 20.42], [-8.55, 0.62, 20.42], [-7.86, 3.11, 20.85], [-5.41, 7.5, 20.85], [-8.55, 5.61, 21.28], [-6.1, 1.2, 21.3], [-7.34, 4.55, 21.35], [-4.88, 0.14, 21.35], [-6.87, 4.48, 22.89], [-9.2, 0.11, 22.93], [-9.61, 8.72, 24.49], [-7.58, 4.27, 24.32], [-6.01, 7.57, 24.5], [-8.96, 3.45, 24.17], [-7.89, 5.7, 25.03], [-5.43, 1.35, 24.53], [-8.43, 8.12, 25.46], [-6.51, 3.57, 25.3], [-7.16, 7.08, 25.54], [-5.08, 2.82, 25.12], [-9.54, 3.65, 26.72], [-0.19, 1.86, 45.22], [-2.07, 1.25, 44.88], [-4.4, 2.41, 45.04], [-4.74, 0.32, 43.54], [-5.54, 1.95, 43.74], [-6.7, 3.63, 43.86], [-7.2, 1.07, 43.64], [-9.04, 2.51, 43.37], [-1.67, 2.12, 43.02], [-4.93, 2.61, 42.13], [-2.84, 3.74, 42.07], [-6.4, 4.66, 41.63], [-4.3, 5.38, 41.59], [-8.36, 3.67, 41.35], [-2.67, 1.94, 40.54], [-6.74, 0.33, 40.38], [-4.61, 0.9, 40.29], [-8.13, 2.04, 39.8], [-6.08, 3.36, 39.72], [-4.75, 7.82, 38.97], [-2.11, 3.06, 38.77], [-3.95, 4.63, 38.35], [-4.49, 1.98, 38.09], [-5.54, 3.62, 37.89], [-6.6, 5.26, 37.69], [-7.13, 2.61, 37.42], [-4.1, 8.57, 37.0], [-6.34, 8.21, 36.8], [-5.01, 3.87, 36.05], [-7.84, 0.81, 35.98], [-1.51, 1.88, 35.49], [-9.18, 2.55, 35.4], [-3.5, 0.92, 35.23], [-2.7, 3.49, 34.42], [-6.79, 1.86, 34.24], [-4.7, 2.53, 34.15], [-8.13, 3.6, 33.67], [-6.08, 4.92, 33.59], [-4.75, 0.59, 32.84], [-7.02, 0.21, 32.63], [-8.84, 1.79, 32.27], [-4.49, 3.56, 31.92], [-5.61, 5.18, 31.77], [-1.69, 2.39, 31.46], [-7.13, 4.14, 31.35], [-4.06, 1.31, 30.88], [-6.31, 0.9, 30.62], [-5.12, 5.57, 29.9], [-7.78, 2.36, 29.8], [-6.49, 7.94, 29.18], [-4.24, 8.45, 29.11], [-3.64, 2.51, 29.12], [-7.62, 0.73, 28.22], [-6.76, 3.69, 28.39], [-4.68, 4.13, 28.19], [-3.26, 0.91, 27.55], [-1.35, 1.61, 27.93], [-5.08, 6.25, 45.22], [-6.96, 5.64, 44.88], [-9.29, 6.8, 45.04], [-9.62, 4.72, 43.54], [-0.66, 6.34, 43.74], [-1.81, 8.02, 43.86], [-2.32, 5.46, 43.64], [-4.16, 6.9, 43.37], [-6.56, 6.51, 43.02], [-0.04, 7.0, 42.13], [-7.72, 8.13, 42.07], [-1.51, 0.27, 41.63], [-9.18, 0.99, 41.59], [-3.48, 8.06, 41.35], [-7.56, 6.33, 40.54], [-1.86, 4.73, 40.38], [-9.5, 5.29, 40.29], [-3.25, 6.43, 39.8], [-1.2, 7.76, 39.72], [-9.63, 3.43, 38.97], [-6.99, 7.45, 38.77], [-8.84, 0.23, 38.35], [-9.38, 6.37, 38.09], [-0.66, 8.01, 37.89], [-1.71, 0.87, 37.69], [-2.25, 7.0, 37.42], [-8.98, 4.18, 37.0], [-1.45, 3.82, 36.8], [-0.12, 8.27, 36.05], [-2.96, 5.2, 35.98], [-6.39, 6.27, 35.49], [-4.29, 6.94, 35.4], [-8.39, 5.31, 35.23], [-7.58, 7.88, 34.42], [-1.91, 6.25, 34.24], [-9.58, 6.92, 34.15], [-3.25, 7.99, 33.67], [-1.2, 0.53, 33.59], [-9.63, 4.98, 32.84], [-2.1, 4.62, 32.63], [-3.94, 6.18, 32.18], [-9.37, 7.89, 32.05], [-0.64, 0.8, 31.77], [-6.68, 6.79, 31.56], [-2.27, 8.56, 31.27], [-9.03, 5.82, 30.9], [-1.47, 5.44, 30.69], [-9.71, 0.83, 30.03], [-3.1, 6.65, 29.95], [-1.52, 3.51, 29.18], [-9.2, 4.08, 29.47], [-8.6, 6.9, 28.95], [-2.78, 5.13, 28.37], [-1.81, 7.73, 27.05], [-9.6, 0.02, 27.98], [-8.21, 5.01, 27.72], [-6.62, 6.77, 27.01]], "largest_force_eV_per_A": 0.059}, "notes_on_the_results": {"warnings": ["Alone, the slab of SiO₂ has states deep in its gap, as a face that isn't fully reconstructed does. Its bare levels, the dipole and the work may therefore be far from a real surface's, and so may the line-up where the crystals hardly bond.", "The slab of Y₆WO₁₂ carries a field, by which its levels are put 0.12 eV lower at the interface than in its middle. The values are less sure for that.", "In the slab of Y₆WO₁₂, the elements' potentials have shifted from the bulk's by amounts that differ by 0.33 eV, and their mean places its edges.", "Alone, the slab of SiO₂ has rearranged, moving an atom of Si by 2.1 Å. Its bare levels are that slab's, and the work is measured against it.", "The method joins the film to the table's slab again only where under 0.5 J/m² of work is left, so this joined cell is the search's own, and may not be the lowest. A lower one would have a higher work, and could have another line-up and dipole.", "The comparison with measurements had each search's own bare slabs and joined cell, so it doesn't test a work that is found this way."]}, "run_times": ["structure search with the learned potential PET-MAD and D3 (234 atoms): 1,771 s on 16 vCPUs (AMD EPYC).", "r²SCAN+rVV10 potentials and edges of a bulk crystal in our DFT code, 2 runs (6 to 19 atoms): 6 s each on 16 vCPUs (AMD EPYC, Intel Xeon).", "HSE06 band edges of a bulk crystal in our DFT code (6 atoms): 8 s on 16 vCPUs (AMD EPYC).", "HSE06 band edges of a bulk crystal in our DFT code (19 atoms): 8 s on 60 vCPUs (AMD EPYC).", "r²SCAN+rVV10 relaxation of a slab in our DFT code, 8 runs (114 to 234 atoms): 99 to 1,003 s each on 16 vCPUs (Intel Xeon).", "r²SCAN+rVV10 single point of a slab in our DFT code, 8 runs (114 to 234 atoms): 50 to 534 s each on 16 vCPUs (AMD EPYC, Intel Xeon).", "r²SCAN+rVV10 single point of the table's slab in our DFT code (120 atoms): 56 s on 16 vCPUs (Intel Xeon).", "HSE06 band edges of SiO₂, at listed points and over the zone, in our DFT code (6 atoms): 9 s on 16 vCPUs (AMD EPYC).", "HSE06 band edges of Y₆WO₁₂, at listed points and over the zone, in our DFT code (19 atoms): 19 s on 16 vCPUs (AMD EPYC)."]}